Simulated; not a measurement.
{"formula": "Cs2SrP4O12", "space_group": "I-4", "property": "orbital make-up of the electronic states", "method": {"name": "r²SCAN, with Löwdin's projections of the states", "program": "our DFT code", "known_error": "In our tests on 61 crystals, our DFT code and VASP agreed within 0.05 eV on a centre and 1 point on a share nine times in ten, but another choice of orbitals often changes a share by 10 to 60% of itself, and typically moves a centre by 0.1 eV, or by 0.3 for an early metal's d and 0.7 for a metal's p."}, "notes": ["Our DFT code projects the states on free atoms' orbitals, made orthogonal by Löwdin's method, and our own script averages over energy, so counts and shares are approximate.", "A shell's centre is the mean energy of the middle 80% of its filled states, over all its element's atoms, and its marks are the means around their 10% and 90% points. Its count includes its share of the bonds, so a formally empty shell has one too.", "What a shell has below the lowest energy that is counted, as in the 2s bands of N, O and F, is left out, so its count can be short.", "Energies are from the valence-band top, and states are counted down to −12 eV, or −17 for Cs 5p. A shell may have gaps between its marks, so its centre is a mean and needn't be a level. Weight in a distant band can pull a mark far out, and the centre too.", "The shares of the highest filled and the lowest empty state are means over any states that are degenerate with them. Those within 0.3 eV can differ, since a flatter band nearby can outweigh that state.", "The empty d shell of Sr is projected on for the shares, and not for the counts.", "The empty d shell of Cs isn't projected on, so the other atoms' shares take in part of that weight.", "The d shell of Sr is wide enough to take in part of the neighbours' states, so its weight in the filled states can be too high.", "These states are calculated without spin–orbit coupling, which would split Cs 5p.", "The remaining notes are on the crystal's structure and ground state.", "The gap in r²SCAN is typically 20 to 30% too narrow, by our tests."], "caution": "Some of these results are doubtful; see the notes after them.", "structure": {"cell": {"a": 7.835, "c": 10.534}, "sites": [["Cs", "4e", 0, 0, 0.1741], ["Sr", "2c", 0, 0.5, 0.25], ["P", "8g", 0.1598, 0.2043, 0.5241], ["O", "8g", 0.0387, 0.8149, 0.5659], ["O", "8g", 0.1429, 0.6808, 0.0576], ["O", "8g", 0.1829, 0.7401, 0.3567]], "relaxed_in": "r²SCAN", "starting_structure": "a guess, made by putting other elements into another crystal's structure, and relaxing or resizing it with learned potentials"}, "values": {"filled_shells": {"Cs 5p": {"electrons_per_atom": 6.0, "centre_eV": -5.13, "lower_mark_eV": -5.9, "upper_mark_eV": -3.5}, "P 3p": {"electrons_per_atom": 1.2, "centre_eV": -4.97, "lower_mark_eV": -9.2, "upper_mark_eV": -1.2}, "O 2p": {"electrons_per_atom": 5.0, "centre_eV": -2.21, "lower_mark_eV": -6.4, "upper_mark_eV": -0.2}}, "shares_within_0.3_eV_of_the_valence_band_top_percent": {"O 2p": 95, "P 3p": 1, "Sr 4d": 1, "the rest": 3}, "shares_within_0.3_eV_of_the_conduction_band_bottom_percent": {"O 2p": 3, "the rest": 96}, "shares_of_the_highest_filled_state_percent": {"O 2p": 96, "P 3p": 1, "the rest": 3}, "shares_of_the_lowest_empty_state_percent": {"O 2p": 2, "the rest": 98}}, "ground_state": {"method": "r²SCAN", "program": "our DFT code", "energy_above_hull_meV_per_atom": 0, "magnetic_order": "none"}, "notes_on_the_results": {"notes": ["The highest energy at which Cs 5p holds most of the states is −5.16 eV, with no empty range between that and the next filled states.", "The rest of the states lies in shells that aren't named, such as most elements' outer s, or in no orbital, as between the atoms. At the conduction-band bottom it is so large that the named shells are a poor description. Most metals' empty p shells aren't projected on, so their neighbours' counts and shares take in part of that weight."]}, "run_times": {"this_property": ["Our DFT code, r²SCAN single point with density of states, 2 runs (19 atoms, 5×5×5 k-mesh, 10×10×10 k-mesh for the density of states): 66 to 79 s each on 16 vCPUs (Intel Xeon).", "Of these, the runs added for the analysis of the shells (methods run: r²SCAN) used 18 vCPU-minutes.", "Of these, the runs added for the analysis of the band edges (methods run: r²SCAN) used 21 vCPU-minutes.", "A calculation may also rest on runs that weren't added for it."]}}